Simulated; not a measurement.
{"material": "P4/mmm FePd(001) on P6₃mc GaN(11-20)", "family": "metals on semiconductors and insulators", "design": {"substrate": "GaN", "film": "FePd", "fit": 1}, "method": "One abrupt interface between two stoichiometric slabs in vacuum, at 0 K, with the film strained to the substrate. Indices are on the axes of each space group's standard setting. Each crystal was relaxed beforehand in r²SCAN+rVV10 in VASP. The learned potential PET-MAD ranked its faces and endings, and with D3 chose the arrangement, and but for magnetic metals and some other magnets set the film's thinning and inner displacements and each slab's far face, which DFT holds as they are. r²SCAN+rVV10 in our DFT code (PAW, 480 eV, dipole correction) relaxed up to 6 Å on each side of the interface, and the same atoms of each slab alone, for up to three pairs of endings. The values are those of the pair with the highest work of separation less the cost of its two cuts, which is the potential's less what the bare slabs gain in DFT. Band edges are those of the unstrained bulk crystals in HSE06, plus any spin–orbit shift from r²SCAN in VASP, lined up by the atoms' potentials in each slab's middle, and followed to the interface along any field there.", "check_against_measurements": {"summary": "The barriers were compared with published measurements on 249 pairs, whatever face was measured and with a pair's two barriers related by its measured gap, and were 0.45 eV off for electrons and 0.53 for holes (root mean square), with the largest misses on wide gaps. Their differences between two substrates under one metal beat predicting none, though for electrons only narrowly without the gaps of over 5 eV, but those between two metals on one substrate didn't: they were 0.44 eV off against 0.38, though 70% of those measured at 0.2 eV or more had the right sign. The works were compared with those of 62 pairs, mostly from liquid drops on ceramics or glass and then raised by 28% (the median by which the solid metals' calculated surface energies exceed their liquids' measured surface tensions), and were 0.76 J/m² too high on average, most of all on nitrides, SiC and diamond, and their differences were worse than predicting none (1.04 against 0.54 J/m²). The dipole is unchecked. Where two metals' barriers were calculated to differ by 0.65 eV or more, the measured difference was typically a third of that, so a ranking of metals is the calculation's, and may not hold in real contacts. The 25 electron barriers that were calculated at 0.6 eV or less, with 1.5 eV or more for holes, were 0.5 eV too low on average. About a fifth of the library was added after this comparison: most of its magnets, ordered alloys and semimetals, every crystal of over 24 atoms, and those with Pr, Nd or a noble gas. Eleven electron barriers with those metals, seven of them Cr's, were then 0.77 eV off, or 0.43 without Cr on BN, which was 2.2 eV too low. Three more were stopped unfinished.", "properties": {"electron barrier": {"bar": "missed, with an error in a change of substrate of 0.63 eV, against a bar of 0.40 and 1.31 for predicting no change", "least_change_taken_as_resolved": "0.65 eV"}, "hole barrier": {"bar": "missed, with an error in a change of substrate of 0.80 eV, against a bar of 0.40 and 1.71 for predicting no change", "least_change_taken_as_resolved": "0.8 eV"}}, "failed": {"a barrier's change between two metals on one substrate": "an error of 0.44 eV, against a bar of 0.40 and 0.38 for predicting no change", "work of separation": "an error in a change of 1.04 J/m², against a bar of 0.45 and 0.54 for predicting no change"}}, "known_limit": "Against measurements of liquid metals on crystals with a gap, this method's works of separation did worse than predicting no change. They are those of ideal, clean faces, and can be many times the measured ones, above all on diamond, SiC and nitrides.", "warnings": ["r²SCAN often makes a magnetic metal's moments too large, as it may FePd's.", "Nothing tests how far the two crystals would react in time, or whether this interface could be grown. Other faces, endings or oxygen contents can give very different values."], "substrate": {"formula": "GaN", "space_group": "P6_3mc", "lattice_lengths_A": [3.182, 3.182, 5.183], "face": "(11-20)", "cells_in_the_ending": 1, "outer_planes_before_relaxing": "Ga₂N₂, Ga₂N₂ at 1.6 Å", "on_the_relaxed_bare_face": "each element's outermost atom lies at a depth of 0.0 Å for N and 0.2 Å for Ga", "hse06_gap_eV": 3.2, "r2scan_rvv10_gap_without_spin_orbit_coupling_eV": 2.32, "spin_orbit_coupling_included": true, "bare_ionisation_energy_eV": 6.63, "bare_electron_affinity_eV": 3.43}, "film": {"formula": "FePd", "space_group": "P4/mmm", "lattice_lengths_A": [2.7, 2.7, 3.721], "face": "(001)", "cells_in_the_ending": 1, "outer_planes_before_relaxing": "Fe, Pd at 1.9 Å", "on_the_relaxed_bare_face": "each element's outermost atom lies at a depth of 0.0 Å for Fe and 1.9 Å for Pd", "note": "The lattice lengths are the unstrained crystal's, and the bare levels the strained film's.", "bare_work_function_eV": 4.5}, "fit": "4 cells of FePd(001) on 1 of GaN(11-20), with [010] along [0001], in 28.6 Å² and 80 atoms; the film is strained by +2.1% and −4.0% in the plane and +1.1% along its normal", "values": {"electron_barrier_eV": 0.84, "hole_barrier_eV": 2.36, "work_of_separation_J_per_m2": 2.31, "shortest_distance_across_A": 1.98, "interface_dipole_eV": 0.23}, "standard_errors": {}, "definitions": {"electron_barrier_eV": "The substrate's conduction edge less the Fermi level.", "hole_barrier_eV": "The Fermi level less the substrate's valence edge.", "work_of_separation_J_per_m2": "The energy to part the interface into two relaxed slabs, with the film still strained.", "shortest_distance_across_A": "The shortest distance between an atom of the substrate and one of the film.", "interface_dipole_eV": "How far joining raises the film's levels against the substrate's, from where a common vacuum level puts them."}, "search": ["the learned potential PET-MAD, with D3's dispersion, relaxed 32 placings of 2 pairs of endings, and has a work of separation of 3.71 J/m² for this one", "GaN ends, before relaxing and in one cell of its face, in Ga₂N₂, Ga₂N₂ at 1.6 Å", "FePd ends, before relaxing and in one cell of its face, in Fe, Pd at 1.9 Å", "the potential has no spin, and was given Cr in place of Fe", "in the search, magnetic FePd kept its bulk's structure throughout"], "other_endings": [], "bonding": "shortest distance across 1.98 Å (Fe–N, the film's atom first); contacts within 1.17 times their covalent radii and 0.7 Å of both atoms' shortest: Fe–N 14.0 per nm² at 1.98–2.09 Å, Fe–Ga 17.5 per nm² at 2.35–2.75 Å", "magnetism": ["bulk FePd is ferromagnetic, with 3.2 µB on Fe and 3.5 µB for each formula unit, which came lowest from 6 collinear starts in VASP's r²SCAN before it was relaxed, by 87 meV for each magnetic atom; longer and non-collinear orders weren't tried, and the real crystal's may differ", "in our DFT code's spheres, which differ from VASP's, its magnetic atoms nearest the interface have 2.8 to 2.9 µB on Fe, against 3.2 µB on Fe at the bare face; inside the slab they have 3.2 µB on Fe", "with spins started as in the bulk, the joined cell has 54.3 µB, and its parts 55.3"], "moments_of_the_structures_atoms_bohr_magnetons": [0.0, 0.0, 0.0, 0.0, 0.0, 0.0, 0.0, 0.0, 0.0, 0.0, 0.0, 0.0, 0.0, 0.0, 0.0, 0.0, 0.0, 0.0, 0.0, 0.0, 0.0, 0.0, 0.0, 0.0, 0.0, 0.0, 0.0, 0.0, 0.0, -0.0, 0.0, 0.0, 0.0, 0.0, -0.0, 0.0, 0.0, -0.0, 0.0, 0.0, 0.0, 0.0, -0.0, 0.0, -0.02, -0.02, 0.04, 0.1, 0.28, 3.28, 0.38, 3.21, 0.36, 3.2, 0.38, 2.85, 0.28, 3.28, 0.38, 3.21, 0.37, 3.21, 0.37, 2.87, 0.28, 3.28, 0.38, 3.21, 0.37, 3.21, 0.36, 2.79, 0.28, 3.28, 0.38, 3.21, 0.37, 3.21, 0.38, 2.76], "structure": {"cell_A": [[5.183, 0.0, 0.0], [0.0, 5.512, 0.0], [0.0, 0.0, 46.08]], "symbols": "Ga Ga N N Ga Ga N N Ga Ga N N Ga Ga N N Ga Ga N N Ga Ga N N Ga Ga N N Ga Ga N N Ga Ga N N Ga Ga N N Ga Ga N N Ga Ga N N Pd Fe Pd Fe Pd Fe Pd Fe Pd Fe Pd Fe Pd Fe Pd Fe Pd Fe Pd Fe Pd Fe Pd Fe Pd Fe Pd Fe Pd Fe Pd Fe", "substrate_atoms": 48, "positions_from_the_learned_potential_A": [[5.06, 0.73, 7.06], [2.46, 4.78, 7.06], [3.25, 0.93, 6.83], [0.66, 4.57, 6.83], [5.18, 3.65, 8.38], [2.59, 1.86, 8.38], [3.23, 3.68, 8.42], [0.64, 1.84, 8.42], [5.18, 0.91, 10.04], [2.59, 4.6, 10.04], [3.22, 0.93, 10.01], [0.63, 4.58, 10.01], [5.18, 3.67, 11.61], [2.59, 1.84, 11.61], [3.23, 3.67, 11.61], [0.64, 1.84, 11.61], [5.18, 0.92, 13.2], [2.59, 4.59, 13.2], [3.23, 0.92, 13.2], [0.64, 4.59, 13.2], [5.18, 3.67, 14.79], [2.59, 1.84, 14.79], [3.23, 3.67, 14.79], [0.64, 1.84, 14.79], [5.18, 0.92, 16.38], [2.59, 4.59, 16.38], [3.23, 0.92, 16.38], [0.64, 4.59, 16.38], [5.18, 3.67, 17.97], [2.59, 1.84, 17.97], [3.23, 3.67, 17.97], [0.64, 1.84, 17.97], [5.18, 0.92, 19.54], [2.59, 4.59, 19.55], [3.23, 0.91, 19.55], [0.64, 4.6, 19.56], [5.17, 3.68, 21.12], [2.59, 1.83, 21.11], [3.23, 3.66, 21.17], [0.64, 1.86, 21.16], [0.0, 0.95, 22.7], [2.61, 4.54, 22.78], [3.24, 0.88, 22.65], [0.66, 4.64, 22.63], [0.25, 4.37, 24.43], [2.85, 1.65, 24.33], [2.82, 3.55, 24.5], [0.28, 1.01, 24.72], [0.29, 1.94, 39.25], [4.17, 3.31, 37.37], [0.29, 1.94, 35.48], [4.17, 3.31, 33.6], [0.29, 1.94, 31.72], [4.17, 3.31, 29.84], [0.29, 1.94, 27.96], [4.17, 3.31, 26.08], [2.88, 1.94, 39.25], [1.58, 3.31, 37.37], [2.88, 1.94, 35.48], [1.58, 3.31, 33.6], [2.88, 1.94, 31.72], [1.58, 3.31, 29.84], [2.88, 1.94, 27.96], [1.58, 3.31, 26.08], [0.29, 4.69, 39.25], [4.17, 0.56, 37.37], [0.29, 4.69, 35.48], [4.17, 0.56, 33.6], [0.29, 4.69, 31.72], [4.17, 0.56, 29.84], [0.29, 4.69, 27.96], [4.17, 0.56, 26.08], [2.88, 4.69, 39.25], [1.58, 0.56, 37.37], [2.88, 4.69, 35.48], [1.58, 0.56, 33.6], [2.88, 4.69, 31.72], [1.58, 0.56, 29.84], [2.88, 4.69, 27.96], [1.58, 0.56, 26.08]], "relaxed_positions_A": [[5.06, 0.73, 7.06], [2.46, 4.78, 7.06], [3.25, 0.93, 6.83], [0.66, 4.57, 6.83], [5.18, 3.65, 8.38], [2.59, 1.86, 8.38], [3.23, 3.68, 8.42], [0.64, 1.84, 8.42], [5.18, 0.91, 10.04], [2.59, 4.6, 10.04], [3.22, 0.93, 10.01], [0.63, 4.58, 10.01], [5.18, 3.67, 11.61], [2.59, 1.84, 11.61], [3.23, 3.67, 11.61], [0.64, 1.84, 11.61], [5.18, 0.92, 13.2], [2.59, 4.59, 13.2], [3.23, 0.92, 13.2], [0.64, 4.59, 13.2], [5.18, 3.67, 14.79], [2.59, 1.84, 14.79], [3.23, 3.67, 14.79], [0.64, 1.84, 14.79], [5.18, 0.92, 16.38], [2.59, 4.59, 16.38], [3.23, 0.92, 16.38], [0.64, 4.59, 16.38], [5.18, 3.67, 17.97], [2.59, 1.84, 17.97], [3.23, 3.67, 17.97], [0.64, 1.84, 17.97], [5.18, 0.91, 19.55], [2.59, 4.59, 19.57], [3.23, 0.91, 19.55], [0.64, 4.6, 19.55], [5.18, 3.67, 21.14], [2.6, 1.84, 21.13], [3.24, 3.67, 21.16], [0.65, 1.86, 21.14], [0.02, 0.94, 22.7], [2.63, 4.56, 22.78], [3.25, 0.9, 22.67], [0.68, 4.62, 22.63], [0.29, 4.49, 24.5], [2.88, 1.74, 24.36], [2.95, 3.65, 24.47], [0.33, 1.01, 24.65], [0.32, 2.1, 39.3], [4.21, 3.48, 37.42], [0.32, 2.1, 35.53], [4.21, 3.48, 33.65], [0.32, 2.1, 31.77], [4.21, 3.5, 29.89], [0.33, 2.12, 28.05], [4.16, 3.44, 26.14], [2.92, 2.1, 39.3], [1.62, 3.48, 37.42], [2.92, 2.1, 35.53], [1.62, 3.48, 33.65], [2.92, 2.1, 31.77], [1.63, 3.5, 29.89], [2.92, 2.12, 28.04], [1.69, 3.46, 26.14], [0.32, 4.86, 39.3], [4.21, 0.72, 37.42], [0.32, 4.86, 35.53], [4.21, 0.72, 33.65], [0.32, 4.86, 31.77], [4.21, 0.71, 29.89], [0.33, 4.85, 27.99], [4.25, 0.78, 26.17], [2.92, 4.86, 39.3], [1.62, 0.72, 37.42], [2.92, 4.86, 35.53], [1.62, 0.72, 33.65], [2.92, 4.86, 31.77], [1.62, 0.71, 29.89], [2.92, 4.88, 28.0], [1.59, 0.77, 26.16]], "largest_force_eV_per_A": 0.074}, "run_times": ["structure search with the learned potential PET-MAD and D3 (80 atoms): 187 s on 16 vCPUs (AMD EPYC).", "r²SCAN+rVV10 potentials and edges of a bulk crystal in our DFT code (4 atoms): 6 s on 16 vCPUs (Intel Xeon).", "HSE06 band edges of a bulk crystal in our DFT code (4 atoms): 9 s on 16 vCPUs (Intel Xeon).", "r²SCAN+rVV10 relaxation of a slab in our DFT code, 3 runs (32 to 80 atoms): 114 to 1,340 s each on 16 vCPUs (Intel Xeon).", "r²SCAN+rVV10 single point of a slab in our DFT code, 3 runs (32 to 80 atoms): 31 to 706 s each on 16 vCPUs (Intel Xeon)."]}